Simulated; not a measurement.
{"formula": "CsCe2S4", "space_group": "Pnma", "property": "relaxed structure and formation energy", "method": {"name": "r²SCAN+rVV10", "program": "dft", "known_error": "On compounds with a large volume per atom in our tests, it missed measured formation enthalpies by 0.06 eV per atom and volumes by 1.7% on average. Its competing phases and elements may have used any of our builds. Put on one zero, their energies agreed within 0.13 meV per atom in nine of ten, but about one magnetic run in fifty ended in another state."}, "notes": ["A learned potential took the relaxation's first steps, and DFT finished it. No distortion of lower symmetry was looked for, except any that an order of spins or orbitals brings, so the crystal may be unstable against one.", "The hull is built from a list of measured and predicted phases of these elements, in the same method. Most of those were relaxed by a learned potential and then loosely by DFT, which in a few left the potential's cell as it was.", "The states at the Fermi level are averaged over about 0.1 eV.", "A label such as Ce1 counts that element's sites, in the structure's order.", "The formation energy is relative to bcc Cs, fcc Ce and orthorhombic S₈.", "Our list of phases has no other structure of this formula, so none was compared.", "r²SCAN leaves the 4f electron of trivalent Ce at the Fermi level, which can make an insulator a metal. A partly filled 4f shell has several states in r²SCAN, and a calculation can end in one that is up to 0.1 eV per atom above the lowest.", "r²SCAN+rVV10 can give a metal moments that are too large, or that the real one lacks, and can choose the wrong order.", "The moment on Ce is the spin alone, without the orbital moment, which opposes the spin and is usually larger."], "values": {"formation_energy_eV_per_atom": -2.102, "energy_above_hull_meV_per_atom": 16, "cohesive_energy_eV_per_atom": 5.21, "band_gap_eV": 0.0, "states_at_fermi_level_per_eV_per_atom": 1.6, "unenhanced_sommerfeld_coefficient_mJ_per_K2_per_mol_of_atoms": 3.76, "density_g_per_cm3": 4.45, "volume_Å3_per_atom": 28.86, "magnetic_order": "antiferromagnetic", "kind_of_order_is_decided_in_this_method": true, "net_moment_μB_per_formula_unit": 0.0, "dimensions_of_bonding": 3, "is_polar": false, "nearest_neighbours_Å": {"Ce–S": 2.74, "Cs–S": 3.45}, "neighbours": {"Cs": "8 S at 3.45 to 3.64 Å", "Ce1 and Ce2": "6 S at 2.74 to 2.86 Å [CeS₆ octahedron, angles 79 to 103°]", "S1 and S3": "3 Ce at 2.74 to 2.78 Å and 2 Cs at 3.45 to 3.47 Å", "S2 and S4": "3 Ce at 2.78 to 2.86 Å and 2 Cs at 3.53 to 3.64 Å"}, "lowest_mixture_of_other_formulas": [{"formula": "CsCeS2", "space_group": "P6_3/mmc", "share_of_atoms": 0.49, "formation_energy_eV_per_atom": -2.132, "structure_is_by_analogy": true}, {"formula": "Ce3S5", "space_group": "Pnma", "share_of_atoms": 0.327, "formation_energy_eV_per_atom": -2.321, "structure_is_by_analogy": true}, {"formula": "CsCe2S6", "space_group": "Amm2", "share_of_atoms": 0.184, "formation_energy_eV_per_atom": -1.72, "structure_is_by_analogy": true}], "energy_above_that_mixture_meV_per_atom": 16}, "structure": {"cell": {"a": 12.938, "b": 4.188, "c": 14.911}, "sites": [["Cs", "4c", 0.2458, 0.25, 0.1582], ["Ce", "4c", 0.0723, 0.25, 0.3926], ["Ce", "4c", 0.0754, 0.25, 0.8951], ["S", "4c", 0.0646, 0.25, 0.576], ["S", "4c", 0.2894, 0.25, 0.8556], ["S", "4c", 0.3884, 0.25, 0.5134], ["S", "4c", 0.4817, 0.25, 0.2824]], "relaxed_in": "r²SCAN+rVV10", "before_relaxation": {"source": "a guess, made by putting other elements into another crystal's structure, and relaxing or resizing it with learned potentials", "space_group": "Pnma", "cell": {"a": 13.089, "b": 4.196, "c": 15.063}, "sites": [["Cs", "4c", 0.2434, 0.25, 0.16], ["Ce", "4c", 0.0678, 0.25, 0.3915], ["Ce", "4c", 0.078, 0.25, 0.8968], ["S", "4c", 0.0672, 0.25, 0.5739], ["S", "4c", 0.2929, 0.25, 0.8569], ["S", "4c", 0.3906, 0.25, 0.5146], ["S", "4c", 0.4794, 0.25, 0.2841]]}}, "notes_on_the_results": {"notes": ["Through its 6 S, each Ce shares edges with 4 Ce, and corners with 4 Ce (Ce–S–Ce 126 to 131°). That count leaves out Cs.", "The relaxed crystal is itself among the listed phases, one built by analogy with a form of BaNd₂S₄.", "Any gap is under 0.05 eV. Its Fermi level lies less than 0.1 eV above a gap of about 1.0 eV, with 8 electrons between them for every 56 atoms, and less than 0.1 eV below a gap of about 0.6 eV, with 8 holes between them for every 56 atoms."]}, "run_times": {"relaxation_and_ground_state": ["The learned potential PET-MAD, first guess at the structure, which DFT may not use (28 atoms): 11 s on 4 vCPUs (Intel Xeon).", "r²SCAN+rVV10 single point, 48 runs: from 19 s (28 atoms, 12 k-points, spin-polarised) to 5.5 min (56 atoms, 60 k-points, spin-polarised) on 16 vCPUs (Intel Xeon), summing to 75 min.", "r²SCAN+rVV10 relaxation, 2 runs (28 atoms, 60 k-points, spin-polarised, 5 steps): 94 s to 2.6 min each on 16 vCPUs (Intel Xeon).", "r²SCAN+rVV10 single point, 4 runs (28 atoms, 60 k-points, spin-polarised, light settings): 12 to 82 min each on 16 vCPUs (Intel Xeon), summing to 2.9 h.", "r²SCAN+rVV10 single point with band energies (56 atoms, 60 k-points, bands at 74 k-points, spin-polarised): 8.0 min on 16 vCPUs (Intel Xeon).", "Together these used 69 vCPU-hours."]}}